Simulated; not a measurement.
{"film": "amorphous In–Ga oxide (In:Ga = 3:1)", "defect": "an added N₂ molecule", "series": "N₂ molecules in amorphous In–Ga oxide (In:Ga = 3:1), from site to site", "method": "Plane-wave PAW DFT in our DFT code, at the one k-point (¼, ¼, ¼) and at the film's own fixed lattice. r²SCAN found the structures, with the middle of a smooth cutoff at 330 eV in the searches and then at 540 eV. HSE06, DD-PBE0 and HISS are single points at those structures, at 510 eV. DD-PBE0 has 1/ε∞ = 0.255 of exact exchange, by the film's calculated ε∞, and HISS is a double range-separated hybrid. An even number of electrons was relaxed without spin, and then tested for a lower magnetic state in r²SCAN, but not in the hybrids. \"HSE06, relaxed\" is no single point, but has each structure converged again in HSE06. At each charge DFT relaxed starting structures about the site. Where a first round of those gave a form of the wanted sort, with an even number of electrons, a learned potential proposed more. The lowest form of that sort was taken, which needn't be the lowest in the cell. Where hops were searched, it then settled, step by step, into any lower minimum that it reaches with its charge kept, either over less than 0.2 eV or, if that minimum is no hop away, by a way no higher than its lowest hop. The film wasn't annealed about it. Only whole, neutral N₂ was searched. The first starts lay within about 3.5 Å of the chosen O, and were followed wherever they relaxed to. No dispersion correction was added, which would lower a molecule's energy in the film. Its turning and rattling are treated as harmonic vibrations, which is crude in a wide void. A hop moves the defect by over 1.5 Å, or changes which anions are bonded to each other. It keeps its charge all the way, and in r²SCAN has a barrier back of at least 0.15 eV. Ways on which the charge leaves for a band weren't aimed at, and don't count. A hop may only cross the void that it's in, and leaving that can take several times as much, so the lowest doesn't show how mobile it is. It starts beside its cell's widest void, so the barriers to leaving that are probably higher than those between narrower places. A hop's barrier is r²SCAN's highest saddle over the start, with no zero-point energy or correction for images. Where it has several, those within 0.1 eV of that one were tested too, and some lower ones, as where its prefactor is large. Its rate adds the waiting time over any of them that lengthens the wait by a quarter or more in some method. An untested one may still be the slowest. A rate is along that one way, and counts no time in any minimum but the start. A hop's end may fall further. A single hop may be undone, so these aren't the activation energies of diffusion. Climbing-image nudged elastic bands (NEBs) ran towards the likeliest neighbouring minima. A saddle was sought at each hump, and any that converged was relaxed down both sides, until saddles, or NEBs with no hump, joined the two ends, or a few rounds had run. The lowest hops found are given, with each sort of end in turn. Rates are from harmonic transition-state theory with quantum modes and no thermal expansion, times Skodje and Truhlar's tunnelling factor for a parabolic barrier. A prefactor is one saddle's rate divided by exp(−barrier/kT), so it includes the zero-point energy, which the barrier leaves out. Every method's rate has r²SCAN's prefactor, in which any other mode within 15 cm⁻¹ of zero counts as 15. The modes are the whole cell's, at the lower cutoff. Structures and charges are r²SCAN's. A way that was still unjoined after a few rounds of NEBs was dropped, unless those put it under every joined hop, in which case more were run. In, Ga and Zn count as bonded to O, F or N within 2.65, 2.35 and 2.5 Å, and to Cl within 0.35 more. Two anions are bonded within 2.1 Å, or 2.3 with Cl. A metal's count of O leaves out an added O₂. Its bond to O is broken or made if it passes that length by 0.15 Å on both sides.", "film's_making": "The film is modelled by 8 cubic, periodic and stoichiometric cells of 180 atoms, with no surface and no hydrogen of their own. A learned potential cooled each from a melt, at 10 K/ps from 1,900 to 700 K, at no pressure. r²SCAN relaxed the cells to zero pressure, though a cube keeps a shear stress of about 1 GPa, and aged them: it put a vacancy (neutral, and +2) or a proton at each O, or a hydride beside each metal atom, relaxed, undid that and relaxed again, and kept any form that was over 0.04 eV lower with no O–O or metal–metal bond. A wider search can still find lower ones. A sputtered or ALD film isn't made so, and its structure may differ.", "known_errors": "At 14 sites of seven such defects in two compositions, r²SCAN's search was repeated with about twice the starts and paths. Two, of F and Cl in an O's place, found lower starts and hadn't ended. Of the others' 14 lowest barriers, eight stayed within 0.05 eV, and six fell, by 3 to 23%, so a lower hop is often missed. Converged again in cells four times as large, in r²SCAN at the lower cutoff, 13 barriers moved by 0.06 eV (root mean square; 4% of their mean), and one of them by about 20%. Another, which moves 26 atoms, didn't converge there. At the same structures, 94 r²SCAN barriers, none of them O₂'s, differed in VASP by 0.05 eV (root mean square; 4% of their mean), and the oxide ion's by 9%. Against the RPA at the same structures, 131 barriers of F, Cl, N₂ and the oxide ion differed by 8% in r²SCAN, 4% in HSE06, 5% in DD-PBE0 and 14% in HISS (root mean squares, over their mean of 1.3 eV). These defects' prefactors weren't tested, and nor was the harmonic approximation.", "lab_check": "We know of no measured barrier or rate that is surely this defect's, so these values are unchecked.", "cell": {"atoms": "In54 Ga18 O108", "side_Å": 13.35, "film's_density_g/cm³": 6.51}, "site": "cell 3, site 104, an O that was chosen beside its cell's widest void", "charges": [{"charge": "0", "start": {"it_is": "an N₂ molecule", "bonds": ["N–N at 1.094 Å"], "its_anions": [{"atom": "N", "its_metals_(and_how_many_O_each_has)": "none", "Bader_charge_e": -0.06}, {"atom": "N", "its_metals_(and_how_many_O_each_has)": "none", "Bader_charge_e": -0.04}]}, "search": "12 relaxations at neighbouring places, 13 NEBs and 9 saddles, some of which may be the same", "hops": [{"hop": "N₂ moves to another place", "its_move_Å": 6.7, "saddles_on_the_way": 2, "film's_change": {"furthest_move": "N by 6.87 Å", "move_over_0.5_Å": "2 N"}, "saddle": {"its_unstable_mode_moves_most": "N", "bonds": ["N–N at 1.099 Å"], "its_anions": [{"atom": "N", "its_metals_(and_how_many_O_each_has)": "In at 2.44 Å (4 O)", "Bader_charge_e": -0.07}, {"atom": "N", "its_metals_(and_how_many_O_each_has)": "none", "Bader_charge_e": -0.04}], "atoms_within_3.5_Å_of_the_moving_N_xyz": "N 0.00 0.00 0.00; N 0.60 -0.29 -0.87; O 1.60 1.38 1.03; In -0.57 -2.23 0.79; O -1.07 0.50 -2.38; O -2.34 -1.18 0.86; O 1.18 -1.83 1.80; O -0.02 -2.81 -1.19; In 3.00 1.00 -0.44; O -1.47 2.86 0.10; In 1.95 0.07 2.57; Ga 0.35 1.36 -3.01; In 0.62 3.10 1.12; In -2.56 1.67 -1.45; O 2.01 1.61 -2.25", "imaginary_wavenumber_cm⁻¹": 68}, "end": {"it_is": "an N₂ molecule", "bonds": ["N–N at 1.096 Å"], "its_anions": [{"atom": "N", "its_metals_(and_how_many_O_each_has)": "In at 2.63 Å (5 O)", "Bader_charge_e": -0.06}, {"atom": "N", "its_metals_(and_how_many_O_each_has)": "none", "Bader_charge_e": -0.08}]}, "end_over_the_start_eV": {"r²SCAN": 0.42, "HSE06": 0.48, "DD-PBE0": 0.49, "HISS": 0.55, "HSE06, relaxed": 0.47}, "barrier_eV": {"r²SCAN": 3.51, "HSE06": 3.46, "DD-PBE0": 3.48, "HISS": 3.63}, "barrier's_range_across_methods": {"eV": 0.17, "percent_of_their_mean": 5}, "zero-point_change_eV": 0.0, "rates": {"100 °C": {"prefactor_THz": 35.0, "log10_of_the_rate_per_second": {"r²SCAN": -33.8, "HSE06": -33.2, "DD-PBE0": -33.4, "HISS": -35.5}, "range_in_decades": 2.2}, "250 °C": {"prefactor_THz": 37.0, "log10_of_the_rate_per_second": {"r²SCAN": -20.2, "HSE06": -19.8, "DD-PBE0": -19.9, "HISS": -21.4}, "range_in_decades": 1.6}, "400 °C": {"prefactor_THz": 38.0, "log10_of_the_rate_per_second": {"r²SCAN": -12.7, "HSE06": -12.4, "DD-PBE0": -12.4, "HISS": -13.6}, "range_in_decades": 1.2}}, "notes": ["At the saddle, relaxing in HSE06 led to another structure, with a move of 1.1 Å, so that has no value."]}], "barriers_of_the_other_hops_that_were_found,_in_r²SCAN_at_the_lower_cutoff_eV": [3.64]}], "note_on_the_runs": "A run of rough relaxations has up to four, with the time of all and the steps of the longest.", "run_times": ["rough r²SCAN relaxations of a search, in our DFT code, 3 runs (182 atoms): 792 to 1,174 s each on 4 vCPUs (AMD EPYC).", "rough r²SCAN bands, with their saddles and descents, in our DFT code, 13 runs (182 atoms): 596 to 4,689 s each on 4 vCPUs (AMD EPYC, AMD EPYC 9755, Intel Xeon).", "r²SCAN saddle search and single point, in our DFT code (182 atoms): 322 s on 8 vCPUs (AMD EPYC).", "single points in HSE06, DD-PBE0, HISS, with the search for lower states, in our DFT code, 2 runs (182 atoms): 1,473 to 2,151 s each on 16 vCPUs (AMD EPYC 9755, Intel Xeon Platinum 8488C).", "HSE06 saddle search and single point, in our DFT code (182 atoms): 4,749 s on 16 vCPUs (AMD EPYC 9755).", "r²SCAN relaxation and single point, in our DFT code (182 atoms): 335 s on 8 vCPUs (AMD EPYC 9755).", "HSE06 relaxation and single point, in our DFT code (182 atoms): 713 s on 16 vCPUs (Intel Xeon).", "the whole cell's rough r²SCAN force constants, by finite differences, in our DFT code, 2 runs (182 atoms): 31,560 to 49,442 s each on 4 vCPUs (Intel Xeon)."]}